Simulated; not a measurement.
{"material": "I4/mmm CaO₂(001) on Pmc2₁ AlGaN₂(010) [wurtzite (10-10)]", "family": "junctions of semiconductors and insulators", "design": {"substrate": "AlGaN2", "film": "CaO2", "fit": 1}, "method": "One abrupt interface between two stoichiometric slabs in vacuum, at 0 K, with the film strained to the substrate. Indices are on the axes of each space group's standard setting. Each crystal was relaxed beforehand in r²SCAN+rVV10 in VASP. The learned potential PET-MAD ranked its faces and endings, and with D3 chose the arrangement, and but for magnetic metals and some other magnets set the film's thinning and inner displacements and each slab's far face, which DFT holds as they are. r²SCAN+rVV10 in our DFT code (PAW, 480 eV, dipole correction) relaxed up to 6 Å on each side of the interface, and the same atoms of each slab alone, for up to three pairs of endings. The values are those of the pair with the highest work of separation less the cost of its two cuts, which is the potential's less what the bare slabs gain in DFT. Band edges are those of the unstrained bulk crystals in HSE06, plus any spin–orbit shift, lined up by the atoms' potentials in each slab's middle, and followed to the interface along any field there. The spin–orbit shifts of AlGaN₂ are from r²SCAN in VASP.", "check_against_measurements": {"summary": "The valence offsets were compared with published measurements on 103 pairs, whatever face was measured, and the conduction offsets on 40, many of them derived from measured gaps. They were 0.91 and 0.93 eV off (root mean square). Half of the valence offsets were within 0.38 eV, but 19 missed by over 1 eV, and the worst by 3.9 eV. Sorted afterwards, those with a face that is said to be made neutral by a partly filled plane, or with a warning of a field, did no better than predicting no change, and those with a gap of over 6 eV were about 1.2 eV off. The work and the dipole are unchecked. About a fifth of the library was added after this comparison: most of its magnets, ordered alloys and semimetals, every crystal of over 24 atoms, and those with Pr, Nd or a noble gas.", "properties": {"valence offset": {"bar": "missed, with a mean error in a change of 0.92 eV, against a bar of 0.35 and 1.76 for predicting no change", "least_change_taken_as_resolved": "0.95 eV"}, "conduction offset": {"bar": "missed, with a mean error in a change of 0.70 eV, against a bar of 0.35 and 1.42 for predicting no change", "least_change_taken_as_resolved": "0.95 eV"}}}, "known_limit": "Our DFT code often warns that a k-mesh, which is shifted off Γ, lacks the crystal's symmetry. For 107 bulk crystals with that warning, the HSE06 gaps were within 0.1 eV of VASP's. Its effect on the slabs is untested.", "warnings": ["Under this face, AlGaN₂'s ordered cell has planes with unlike shares of Ga and Al, where a random alloy's are alike. So its bare levels and the values belong to this ordering and ending, and needn't be the alloy's.", "AlGaN₂ is a small ordered cell, which stands for a crystal whose mixed atoms are usually disordered. Its gap and band edges may differ from a random one's by a few tenths of an eV.", "Nothing tests how far the two crystals would react in time, or whether this interface could be grown. Other faces, endings or oxygen contents can give very different values."], "caution": "Some of these results are doubtful; see the notes after them.", "substrate": {"formula": "AlGaN2", "space_group": "Pmc2_1", "lattice_lengths_A": [3.141, 5.435, 5.088], "face": "(010)", "cells_in_the_ending": 1, "outer_planes_before_relaxing": "GaN, AlN at 0.9 Å, AlN at 2.7 Å", "on_the_relaxed_bare_face": "each element's outermost atom lies at a depth of 0.0 Å for N, 0.2 Å for Ga and 0.8 Å for Al", "hse06_gap_eV": 4.39, "r2scan_rvv10_gap_without_spin_orbit_coupling_eV": 3.55, "spin_orbit_coupling_included": true, "bare_ionisation_energy_eV": 6.84, "bare_electron_affinity_eV": 2.45}, "film": {"formula": "CaO2", "space_group": "I4/mmm", "lattice_lengths_A": [3.273, 3.273, 6.634], "face": "(001)", "cells_in_the_ending": 1, "outer_planes_before_relaxing": "O, Ca at 0.8 Å, O at 1.5 Å", "on_the_relaxed_bare_face": "each element's outermost atom lies at a depth of 0.0 Å for O and 0.8 Å for Ca", "note": "The lattice lengths are the unstrained crystal's, and the bare levels the strained film's.", "hse06_gap_eV": 5.02, "r2scan_rvv10_gap_without_spin_orbit_coupling_eV": 3.51, "spin_orbit_coupling_included": false, "bare_ionisation_energy_eV": 6.47, "bare_electron_affinity_eV": 1.45}, "fit": "3 cells of CaO₂(001) on 2 of AlGaN₂(010), with [100] along [100], in 32.0 Å² and 118 atoms; the film is strained by +3.6% and −4.0% in the plane and +0.1% along its normal", "values": {"valence_offset_eV": -0.04, "conduction_offset_eV": 0.59, "work_of_separation_J_per_m2": 1.62, "shortest_distance_across_A": 1.5, "interface_dipole_eV": -0.41, "alignment": "between types I and II, as the two valence edges are nearly level"}, "standard_errors": {}, "definitions": {"valence_offset_eV": "The film's valence edge less the substrate's.", "conduction_offset_eV": "The film's conduction edge less the substrate's.", "work_of_separation_J_per_m2": "The energy to part the interface into two relaxed slabs, with the film still strained.", "shortest_distance_across_A": "The shortest distance between an atom of the substrate and one of the film.", "interface_dipole_eV": "How far joining raises the film's levels against the substrate's, from where a common vacuum level puts them."}, "search": ["the learned potential PET-MAD, with D3's dispersion, relaxed 32 placings, and has a work of separation of 1.07 J/m² for this one", "AlGaN₂ ends, before relaxing and in one cell of its face, in GaN, AlN at 0.9 Å, AlN at 2.7 Å", "CaO₂ ends, before relaxing and in one cell of its face, in O, Ca at 0.8 Å, O at 1.5 Å", "AlGaN₂'s indices are on its ordered cell's axes, and its (010) is the (10-10) face of its parent wurtzite"], "other_endings": [], "bonding": "shortest distance across 1.50 Å (O–N, the film's atom first); contacts within 1.17 times their covalent radii and 0.7 Å of both atoms' shortest: O–N 3.1 per nm² at 1.50 Å, O–Ga 6.3 per nm² at 1.92–1.94 Å, Ca–N 6.3 per nm² at 2.64–2.79 Å, Ca–Al 3.1 per nm² at 3.09 Å", "structure": {"cell_A": [[3.141, 0.0, 0.0], [0.0, 10.175, 0.0], [0.0, 0.0, 53.76]], "symbols": "Ga N Al N N Al N Ga Ga N Al N N Al N Ga Ga N Al N N Al N Ga Ga N Al N N Al N Ga Ga N Al N N Al N Ga Ga N Al N N Al N Ga Ga N Al N N Al N Ga Ga N Al N N Al N Ga O Ca O O Ca O O Ca O O Ca O O Ca O O Ca O O Ca O O Ca O O Ca O O Ca O O Ca O O Ca O O Ca O O Ca O O Ca O O Ca O O Ca O O Ca O", "substrate_atoms": 64, "positions_from_the_learned_potential_A": [[3.14, 0.17, 7.03], [0.0, 1.96, 6.82], [1.57, 2.53, 7.58], [1.57, 4.42, 7.69], [1.57, 1.89, 9.42], [1.57, 0.01, 9.51], [3.14, 4.5, 10.33], [3.14, 2.53, 10.35], [0.0, 0.0, 12.19], [0.0, 1.96, 12.22], [1.57, 2.54, 13.09], [1.57, 4.43, 13.13], [1.57, 1.89, 14.86], [1.57, 0.0, 14.89], [0.0, 4.51, 15.77], [0.0, 2.55, 15.8], [0.0, 0.0, 17.63], [0.0, 1.96, 17.65], [1.57, 2.54, 18.53], [1.57, 4.43, 18.56], [1.57, 1.89, 20.29], [1.57, 0.0, 20.33], [0.0, 4.51, 21.2], [0.0, 2.55, 21.23], [3.14, 10.17, 23.07], [0.0, 1.96, 23.08], [1.57, 2.53, 23.94], [1.56, 4.43, 23.98], [1.58, 1.89, 25.73], [1.56, 10.15, 25.82], [3.12, 4.52, 26.68], [0.0, 2.63, 26.54], [3.14, 5.26, 7.03], [0.0, 7.05, 6.82], [1.57, 7.62, 7.58], [1.57, 9.51, 7.69], [1.57, 6.98, 9.42], [1.57, 5.1, 9.51], [3.14, 9.59, 10.33], [3.14, 7.62, 10.35], [0.0, 5.09, 12.19], [0.0, 7.05, 12.22], [1.57, 7.63, 13.09], [1.57, 9.52, 13.13], [1.57, 6.98, 14.86], [1.57, 5.09, 14.89], [0.0, 9.6, 15.77], [0.0, 7.63, 15.8], [0.0, 5.09, 17.63], [0.0, 7.05, 17.65], [1.57, 7.63, 18.53], [1.57, 9.52, 18.56], [1.57, 6.98, 20.29], [1.57, 5.09, 20.33], [0.0, 9.6, 21.2], [0.0, 7.63, 21.23], [3.14, 5.09, 23.06], [0.01, 7.05, 23.08], [1.58, 7.65, 23.94], [1.57, 9.54, 23.97], [1.59, 6.96, 25.71], [1.56, 5.08, 25.76], [3.13, 9.55, 26.55], [0.01, 7.7, 26.55], [1.79, 8.09, 46.94], [0.22, 6.39, 46.12], [1.8, 8.09, 45.43], [0.21, 6.4, 43.58], [1.79, 8.09, 42.82], [0.22, 6.4, 42.09], [1.8, 8.09, 40.27], [0.22, 6.4, 39.52], [1.8, 8.09, 38.77], [0.22, 6.4, 36.95], [1.8, 8.09, 36.2], [0.22, 6.4, 35.45], [1.8, 8.09, 33.63], [0.23, 6.33, 33.02], [1.82, 7.84, 32.16], [0.08, 6.37, 29.59], [1.77, 8.17, 29.86], [0.66, 6.9, 28.3], [1.79, 4.69, 46.94], [0.22, 3.0, 46.12], [1.8, 4.7, 45.43], [0.21, 3.01, 43.58], [1.79, 4.7, 42.82], [0.22, 3.01, 42.09], [1.8, 4.7, 40.27], [0.22, 3.01, 39.52], [1.8, 4.7, 38.77], [0.22, 3.01, 36.95], [1.8, 4.7, 36.2], [0.22, 3.01, 35.45], [1.8, 4.7, 33.63], [0.23, 3.07, 33.0], [1.8, 4.71, 32.12], [0.03, 3.16, 29.54], [1.58, 4.76, 28.74], [0.3, 2.19, 28.43], [1.79, 1.3, 46.94], [0.22, 9.78, 46.12], [1.8, 1.3, 45.43], [0.21, 9.79, 43.58], [1.79, 1.31, 42.82], [0.22, 9.79, 42.09], [1.8, 1.31, 40.27], [0.22, 9.79, 39.52], [1.8, 1.31, 38.77], [0.22, 9.79, 36.95], [1.8, 1.31, 36.2], [0.22, 9.79, 35.45], [1.8, 1.31, 33.63], [0.22, 9.79, 32.98], [1.8, 1.56, 32.15], [0.26, 9.82, 30.67], [1.82, 1.18, 29.78], [0.19, 9.68, 29.12]], "relaxed_positions_A": [[3.14, 0.17, 7.03], [0.0, 1.96, 6.82], [1.57, 2.53, 7.58], [1.57, 4.42, 7.69], [1.57, 1.89, 9.42], [1.57, 0.01, 9.51], [3.14, 4.5, 10.33], [3.14, 2.53, 10.35], [0.0, 0.0, 12.19], [0.0, 1.96, 12.22], [1.57, 2.54, 13.09], [1.57, 4.43, 13.13], [1.57, 1.89, 14.86], [1.57, 0.0, 14.89], [0.0, 4.51, 15.77], [0.0, 2.55, 15.8], [0.0, 0.0, 17.63], [0.0, 1.96, 17.65], [1.57, 2.54, 18.53], [1.57, 4.43, 18.56], [1.57, 1.89, 20.29], [1.57, 0.0, 20.33], [0.0, 4.51, 21.2], [0.0, 2.55, 21.23], [3.13, 10.18, 23.06], [-0.0, 1.96, 23.1], [1.57, 2.53, 23.98], [1.55, 4.42, 23.98], [1.57, 1.89, 25.79], [1.52, 10.18, 25.81], [3.1, 4.57, 26.65], [0.0, 2.68, 26.63], [3.14, 5.26, 7.03], [0.0, 7.05, 6.82], [1.57, 7.62, 7.58], [1.57, 9.51, 7.69], [1.57, 6.98, 9.42], [1.57, 5.1, 9.51], [3.14, 9.59, 10.33], [3.14, 7.62, 10.35], [0.0, 5.09, 12.19], [0.0, 7.05, 12.22], [1.57, 7.63, 13.09], [1.57, 9.52, 13.13], [1.57, 6.98, 14.86], [1.57, 5.09, 14.89], [0.0, 9.6, 15.77], [0.0, 7.63, 15.8], [0.0, 5.09, 17.63], [0.0, 7.05, 17.65], [1.57, 7.63, 18.53], [1.57, 9.52, 18.56], [1.57, 6.98, 20.29], [1.57, 5.09, 20.33], [0.0, 9.6, 21.2], [0.0, 7.63, 21.23], [3.13, 5.08, 23.06], [-0.0, 7.05, 23.07], [1.57, 7.64, 23.92], [1.56, 9.53, 24.01], [1.58, 6.95, 25.65], [1.54, 5.07, 25.75], [3.08, 9.49, 26.58], [0.0, 7.56, 26.54], [1.96, 8.24, 46.74], [0.39, 6.55, 45.91], [1.96, 8.24, 45.23], [0.37, 6.56, 43.38], [1.95, 8.25, 42.62], [0.39, 6.55, 41.88], [1.96, 8.25, 40.07], [0.39, 6.55, 39.31], [1.96, 8.25, 38.56], [0.39, 6.55, 36.75], [1.96, 8.25, 35.99], [0.39, 6.55, 35.24], [1.96, 8.25, 33.43], [0.4, 6.51, 32.81], [1.98, 7.96, 31.96], [0.18, 6.57, 29.5], [1.93, 8.51, 29.66], [0.79, 7.0, 28.21], [1.96, 4.85, 46.74], [0.39, 3.15, 45.91], [1.96, 4.85, 45.23], [0.37, 3.17, 43.38], [1.95, 4.86, 42.62], [0.39, 3.16, 41.88], [1.96, 4.86, 40.07], [0.39, 3.16, 39.31], [1.96, 4.86, 38.56], [0.39, 3.16, 36.75], [1.96, 4.86, 35.99], [0.39, 3.16, 35.24], [1.96, 4.86, 33.43], [0.39, 3.22, 32.79], [1.97, 4.87, 31.92], [0.11, 3.33, 29.57], [1.65, 4.88, 28.84], [0.59, 2.46, 28.46], [1.96, 1.46, 46.74], [0.39, 9.94, 45.91], [1.96, 1.46, 45.23], [0.37, 9.95, 43.38], [1.95, 1.47, 42.62], [0.39, 9.95, 41.88], [1.96, 1.47, 40.07], [0.39, 9.95, 39.31], [1.96, 1.47, 38.56], [0.39, 9.95, 36.75], [1.96, 1.47, 35.99], [0.39, 9.95, 35.24], [1.96, 1.47, 33.43], [0.39, 9.94, 32.65], [1.97, 1.77, 31.97], [0.44, 9.96, 30.46], [2.08, 1.24, 29.73], [0.03, 9.84, 28.03]], "largest_force_eV_per_A": 0.079}, "notes_on_the_results": {"warnings": ["The crystals have begun to react or mix, and the values include that. These atoms have lost at least half of their shortest bonds to their own crystal, and are bonded to the other: 1 O of CaO₂ (from O to N).", "The comparison with measurements had no search of the whole zone, and took every spin–orbit shift from r²SCAN, so it doesn't test how the edges of CaO₂ are found here."]}, "run_times": ["structure search with the learned potential PET-MAD and D3 (118 atoms): 218 s on 16 vCPUs (AMD EPYC).", "r²SCAN+rVV10 potentials and edges of a bulk crystal in our DFT code, 2 runs (3 to 8 atoms): 4 to 5 s each on 16 vCPUs (AMD EPYC).", "HSE06 band edges of a bulk crystal in our DFT code, 2 runs (3 to 8 atoms): 6 to 7 s each on 16 vCPUs (AMD EPYC).", "r²SCAN+rVV10 relaxation of a slab in our DFT code, 3 runs (54 to 118 atoms): 43 to 743 s each on 16 vCPUs (AMD EPYC, Intel Xeon).", "r²SCAN+rVV10 single point of a slab in our DFT code, 3 runs (54 to 118 atoms): 30 to 97 s each on 16 vCPUs (Intel Xeon).", "HSE06 band edges of AlGaN₂, at listed points and over the zone, in our DFT code (8 atoms): 20 s on 16 vCPUs (Intel Xeon).", "HSE06 band edges of CaO₂, at listed points and over the zone, in our DFT code (3 atoms): 11 s on 16 vCPUs (AMD EPYC)."]}